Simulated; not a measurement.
{"formula": "Fr2LiSbAt6", "space_group": "Fm-3m", "property": "orbital make-up of the electronic states", "method": {"name": "r²SCAN+rVV10, with Löwdin's projections of the states", "program": "our DFT code", "known_error": "In our tests on 61 crystals, our DFT code and VASP agreed within 0.05 eV on a centre and 1 point on a share nine times in ten, but another choice of orbitals often changes a share by 10 to 60% of itself, and typically moves a centre by 0.1 eV, or by 0.3 for an early metal's d and 0.7 for a metal's p."}, "notes": ["Our DFT code projects the states on free atoms' orbitals, made orthogonal by Löwdin's method, and our own script averages over energy, so counts and shares are approximate.", "A shell's centre is the mean energy of the middle 80% of its filled states, over all its element's atoms, and its marks are the means around their 10% and 90% points. Its count includes its share of the bonds, so a formally empty shell has one too.", "Energies are from the valence-band top, and states are counted down to −17 eV. A shell may have gaps between its marks, so its centre is a mean and needn't be a level. Weight in a distant band can pull a mark far out, and the centre too.", "The shares of the highest filled and the lowest empty state are means over any states that are degenerate with them. Those within 0.3 eV can differ, since a flatter band nearby can outweigh that state.", "The rest of the states lies in shells that aren't named, such as most elements' outer s, or in no orbital, as between the atoms. Most metals' empty p shells aren't projected on, so their neighbours' counts and shares take in part of that weight.", "These states are calculated without spin–orbit coupling, which would split At 6p and Sb 5p.", "The remaining notes are on the crystal's structure and ground state.", "Nearly all the compounds of At and Fr from which the hull is built are copies of like elements' compounds, so a missing competing phase is likelier than usual.", "Spin–orbit coupling, left out unless a result names it, is strong in At. In our r²SCAN tests it raised four astatides' formation energies by 0.2 eV per At atom, lowered KAtF₄'s by as much, and narrowed the astatides' gaps by up to 0.9 eV.", "The gap in r²SCAN+rVV10 is typically 20 to 30% too narrow, by our tests.", "With spin–orbit coupling a gap in r²SCAN+rVV10 is usually too narrow, so it needn't be nearer the real one than the gap without."], "values": {"filled_shells": {"Sb 5s": {"electrons_per_atom": 2.0, "centre_eV": -8.29, "lower_mark_eV": -10.6, "upper_mark_eV": -0.9}, "Sb 5p": {"electrons_per_atom": 2.5, "centre_eV": -3.5, "lower_mark_eV": -8.7, "upper_mark_eV": -2.2}, "At 6p": {"electrons_per_atom": 5.4, "centre_eV": -1.34, "lower_mark_eV": -3.2, "upper_mark_eV": -0.4}}, "shares_within_0.3_eV_of_the_valence_band_top_percent": {"At 6p": 92, "Sb 5s": 6, "the rest": 2}, "shares_within_0.3_eV_of_the_conduction_band_bottom_percent": {"Sb 5p": 55, "At 6p": 20, "the rest": 25}, "shares_of_the_highest_filled_state_percent": {"At 6p": 83, "Sb 5s": 16, "the rest": 1}, "shares_of_the_lowest_empty_state_percent": {"Sb 5p": 58, "At 6p": 13, "the rest": 29}}, "structure": {"cell": {"a": 12.215}, "sites": [["Fr", "8c", 0.25, 0.25, 0.25], ["Li", "4a", 0, 0, 0], ["Sb", "4b", 0.5, 0.5, 0.5], ["At", "24e", 0.2472, 0, 0]], "relaxed_in": "r²SCAN+rVV10", "starting_structure": "a guess, made by putting other elements into another crystal's structure, with its cell estimated from like compounds, by learned potentials and a fit to DFT's volumes"}, "ground_state": {"method": "r²SCAN+rVV10", "program": "our DFT code", "energy_above_hull_meV_per_atom": 35, "magnetic_order": "none"}, "run_times": {"this_property": ["Our DFT code, r²SCAN+rVV10 single point with density of states (10 atoms, 4×4×4 k-mesh, 8×8×8 k-mesh for the density of states): 21 s on 16 vCPUs (Intel Xeon)."]}}